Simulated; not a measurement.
{"material": "Pm-3m Cu₃Au(110) on Pnma ScAlO₃(001)", "family": "metals on semiconductors and insulators", "design": {"substrate": "ScAlO3", "film": "Cu3Au", "fit": 1}, "method": "One abrupt interface between two stoichiometric slabs in vacuum, at 0 K, with the film strained to the substrate. Indices are on the axes of each space group's standard setting. Each crystal was relaxed beforehand in r²SCAN+rVV10 in VASP. The learned potential PET-MAD ranked its faces and endings, and with D3 chose the arrangement, and but for magnetic metals and some other magnets set the film's thinning and inner displacements and each slab's far face, which DFT holds as they are. r²SCAN+rVV10 in our DFT code (PAW, 480 eV, dipole correction) relaxed up to 6 Å on each side of the interface, and the same atoms of each slab alone, for up to three pairs of endings. The values are those of the pair with the highest work of separation less the cost of its two cuts, which is the potential's less what the bare slabs gain in DFT. Band edges are those of the unstrained bulk crystals in HSE06, plus any spin–orbit shift from r²SCAN in VASP, lined up by the atoms' potentials in each slab's middle, and followed to the interface along any field there.", "check_against_measurements": {"summary": "The barriers were compared with published measurements on 249 pairs, whatever face was measured and with a pair's two barriers related by its measured gap, and were 0.45 eV off for electrons and 0.53 for holes (root mean square), with the largest misses on wide gaps. Their differences between two substrates under one metal beat predicting none, though for electrons only narrowly without the gaps of over 5 eV, but those between two metals on one substrate didn't: they were 0.44 eV off against 0.38, though 70% of those measured at 0.2 eV or more had the right sign. The works were compared with those of 62 pairs, mostly from liquid drops on ceramics or glass and then raised by 28% (the median by which the solid metals' calculated surface energies exceed their liquids' measured surface tensions), and were 0.76 J/m² too high on average, most of all on nitrides, SiC and diamond, and their differences were worse than predicting none (1.04 against 0.54 J/m²). The dipole is unchecked. Where two metals' barriers were calculated to differ by 0.65 eV or more, the measured difference was typically a third of that, so a ranking of metals is the calculation's, and may not hold in real contacts. The 25 electron barriers that were calculated at 0.6 eV or less, with 1.5 eV or more for holes, were 0.5 eV too low on average. About a fifth of the library was added after this comparison: most of its magnets, ordered alloys and semimetals, every crystal of over 24 atoms, and those with Pr, Nd or a noble gas. Eleven electron barriers with those metals, seven of them Cr's, were then 0.77 eV off, or 0.43 without Cr on BN, which was 2.2 eV too low. Three more were stopped unfinished.", "properties": {"electron barrier": {"bar": "missed, with an error in a change of substrate of 0.63 eV, against a bar of 0.40 and 1.31 for predicting no change", "least_change_taken_as_resolved": "0.65 eV"}, "hole barrier": {"bar": "missed, with an error in a change of substrate of 0.80 eV, against a bar of 0.40 and 1.71 for predicting no change", "least_change_taken_as_resolved": "0.8 eV"}}, "failed": {"a barrier's change between two metals on one substrate": "an error of 0.44 eV, against a bar of 0.40 and 0.38 for predicting no change", "work of separation": "an error in a change of 1.04 J/m², against a bar of 0.45 and 0.54 for predicting no change"}}, "known_limit": "Against measurements of liquid metals on crystals with a gap, this method's works of separation did worse than predicting no change. They are those of ideal, clean faces, and can be many times the measured ones, above all on diamond, SiC and nitrides.", "warnings": ["Nothing tests how far the two crystals would react in time, or whether this interface could be grown. Other faces, endings or oxygen contents can give very different values."], "substrate": {"formula": "ScAlO3", "space_group": "Pnma", "lattice_lengths_A": [5.224, 7.183, 4.926], "face": "(001)", "cells_in_the_ending": 1, "outer_planes_before_relaxing": "O₂, O at 0.4 Å, Sc₂Al₂ at 0.9 Å, O at 1.5 Å", "on_the_relaxed_bare_face": "each element's outermost atom lies at a depth of 0.0 Å for O, 0.7 Å for Sc and 0.9 Å for Al", "hse06_gap_eV": 6.54, "r2scan_rvv10_gap_without_spin_orbit_coupling_eV": 5.15, "spin_orbit_coupling_included": false, "bare_ionisation_energy_eV": 7.71, "bare_electron_affinity_eV": 1.18}, "film": {"formula": "Cu3Au", "space_group": "Pm-3m", "lattice_lengths_A": [3.726, 3.726, 3.726], "face": "(110)", "cells_in_the_ending": 1, "outer_planes_before_relaxing": "CuAu, Cu₂ at 1.3 Å, CuAu at 2.6 Å", "on_the_relaxed_bare_face": "each element's outermost atom lies at a depth of 0.0 Å for Au and 0.1 Å for Cu", "note": "The lattice lengths are the unstrained crystal's, and the bare levels the strained film's.", "bare_work_function_eV": 4.85}, "fit": "2 cells of Cu₃Au(110) on 1 of ScAlO₃(001), with [1-10] along [100], in 37.5 Å² and 120 atoms; the film is strained by −0.9% and −3.6% in the plane and +2.8% along its normal", "values": {"electron_barrier_eV": 3.47, "hole_barrier_eV": 3.06, "work_of_separation_J_per_m2": 1.47, "shortest_distance_across_A": 1.92, "interface_dipole_eV": 0.21}, "standard_errors": {}, "definitions": {"electron_barrier_eV": "The substrate's conduction edge less the Fermi level.", "hole_barrier_eV": "The Fermi level less the substrate's valence edge.", "work_of_separation_J_per_m2": "The energy to part the interface into two relaxed slabs, with the film still strained.", "shortest_distance_across_A": "The shortest distance between an atom of the substrate and one of the film.", "interface_dipole_eV": "How far joining raises the film's levels against the substrate's, from where a common vacuum level puts them."}, "search": ["the learned potential PET-MAD, with D3's dispersion, relaxed 32 placings of 2 pairs of endings, and has a work of separation of 1.68 J/m² for this one", "ScAlO₃ ends, before relaxing and in one cell of its face, in O₂, O at 0.4 Å, Sc₂Al₂ at 0.9 Å, O at 1.5 Å", "Cu₃Au ends, before relaxing and in one cell of its face, in CuAu, Cu₂ at 1.3 Å, CuAu at 2.6 Å"], "other_endings": ["in the same DFT with Cu₃Au ending in Cu₂, CuAu at 1.3 Å, Cu₂ at 2.6 Å, which ranks 0.17 J/m² behind: electron barrier 3.19 eV, hole barrier 3.34 eV, dipole +0.08 eV and work of separation 1.30 J/m², with a bare work function of 4.44 eV for Cu₃Au and Cu–O nearest across (its joined cell's furthest atom, of Sc, moved 0.38 Å)"], "bonding": "shortest distance across 1.92 Å (Cu–O, the film's atom first); contacts within 1.17 times their covalent radii and 0.7 Å of both atoms' shortest: Cu–O 5.3 per nm² at 1.92 Å, Au–Al 5.3 per nm² at 2.90 Å, Au–Sc 5.3 per nm² at 3.32–3.33 Å", "structure": {"cell_A": [[5.224, 0.0, 0.0], [0.0, 7.183, 0.0], [0.0, 0.0, 46.08]], "symbols": "O O O Sc Al Al Sc O O O O O O Sc Al Al Sc O O O O O O Sc Al Al Sc O O O O O O Sc Al Al Sc O O O O O O Sc Al Al Sc O O O O O O Sc Al Al Sc O O O O O O Sc Al Al Sc O O O O O O Sc Al Al Sc O O O Cu Cu Cu Au Cu Cu Cu Au Cu Cu Cu Au Cu Cu Cu Au Cu Cu Cu Au Cu Cu Cu Au Cu Cu Cu Au Cu Cu Cu Au Cu Cu Cu Au Cu Cu Cu Au", "substrate_atoms": 80, "positions_from_the_learned_potential_A": [[0.85, 3.78, 6.72], [0.85, 7.0, 6.72], [2.44, 1.8, 7.03], [5.11, 5.39, 7.4], [2.49, 0.04, 7.58], [2.49, 3.55, 7.58], [0.34, 1.79, 7.46], [2.97, 5.39, 7.59], [4.16, 3.15, 8.47], [4.16, 0.44, 8.47], [1.63, 3.23, 9.16], [1.63, 0.36, 9.16], [0.25, 5.39, 9.4], [2.98, 1.8, 9.86], [5.21, 0.01, 9.99], [5.21, 3.58, 9.99], [2.22, 5.39, 10.17], [4.99, 1.8, 10.59], [3.64, 4.05, 10.96], [3.64, 6.72, 10.95], [1.02, 4.05, 11.53], [1.02, 6.72, 11.53], [2.39, 1.8, 11.88], [4.86, 5.39, 12.36], [2.61, 0.0, 12.47], [2.61, 3.59, 12.47], [0.36, 1.8, 12.57], [2.84, 5.39, 13.05], [4.21, 3.16, 13.41], [4.21, 0.43, 13.41], [1.59, 3.16, 13.99], [1.59, 0.43, 13.99], [0.22, 5.39, 14.34], [2.98, 1.8, 14.83], [0.0, 0.0, 14.93], [0.0, 3.59, 14.93], [2.25, 5.39, 15.03], [5.0, 1.8, 15.51], [3.63, 4.03, 15.87], [3.63, 6.75, 15.87], [1.02, 4.03, 16.45], [1.02, 6.75, 16.45], [2.39, 1.8, 16.81], [4.86, 5.39, 17.29], [2.61, 0.0, 17.39], [2.61, 3.59, 17.39], [0.36, 1.8, 17.5], [2.84, 5.39, 17.98], [4.21, 3.16, 18.33], [4.21, 0.43, 18.33], [1.59, 3.16, 18.91], [1.59, 0.43, 18.91], [0.22, 5.39, 19.27], [2.98, 1.8, 19.75], [0.0, 0.0, 19.85], [0.0, 3.59, 19.85], [2.25, 5.39, 19.96], [5.0, 1.8, 20.44], [3.63, 4.04, 20.8], [3.63, 6.73, 20.8], [1.02, 4.04, 21.39], [1.02, 6.74, 21.39], [2.37, 1.8, 21.75], [4.86, 5.38, 22.21], [2.61, 0.0, 22.32], [2.61, 3.59, 22.32], [0.36, 1.8, 22.41], [2.86, 5.39, 22.93], [4.23, 3.19, 23.19], [4.23, 0.41, 23.19], [1.59, 3.17, 23.88], [1.59, 0.42, 23.88], [0.3, 5.39, 24.39], [2.98, 1.79, 24.77], [5.18, 0.04, 24.72], [5.18, 3.56, 24.72], [2.4, 5.39, 24.89], [5.03, 1.8, 25.25], [3.54, 3.84, 25.58], [3.55, 6.93, 25.57], [4.78, 5.38, 39.36], [2.37, 5.38, 39.36], [3.58, 3.58, 38.17], [0.96, 3.58, 38.24], [2.25, 5.38, 36.81], [4.9, 5.38, 36.81], [0.97, 3.58, 35.49], [3.58, 3.58, 35.48], [4.88, 5.38, 34.14], [2.27, 5.38, 34.14], [3.58, 3.58, 32.79], [0.96, 3.58, 32.79], [2.28, 5.38, 31.45], [4.87, 5.38, 31.45], [0.96, 3.55, 30.12], [3.58, 3.56, 30.08], [4.91, 5.38, 28.83], [2.24, 5.38, 28.82], [3.57, 3.65, 27.49], [0.97, 3.65, 27.41], [4.78, 1.78, 39.36], [2.37, 1.78, 39.36], [3.58, 7.17, 38.17], [0.96, 7.17, 38.24], [2.25, 1.78, 36.81], [4.9, 1.78, 36.81], [0.97, 7.17, 35.49], [3.58, 7.17, 35.48], [4.88, 1.78, 34.14], [2.27, 1.78, 34.14], [3.58, 7.17, 32.79], [0.96, 7.17, 32.79], [2.28, 1.79, 31.46], [4.87, 1.79, 31.47], [0.97, 0.03, 30.12], [3.58, 0.01, 30.08], [4.92, 1.79, 28.73], [2.25, 1.78, 28.69], [3.57, 7.11, 27.49], [0.97, 7.11, 27.41]], "relaxed_positions_A": [[0.85, 3.78, 6.72], [0.85, 7.0, 6.72], [2.44, 1.8, 7.03], [5.11, 5.39, 7.4], [2.49, 0.04, 7.58], [2.49, 3.55, 7.58], [0.34, 1.79, 7.46], [2.97, 5.39, 7.59], [4.16, 3.15, 8.47], [4.16, 0.44, 8.47], [1.63, 3.23, 9.16], [1.63, 0.36, 9.16], [0.25, 5.39, 9.4], [2.98, 1.8, 9.86], [5.21, 0.01, 9.99], [5.21, 3.58, 9.99], [2.22, 5.39, 10.17], [4.99, 1.8, 10.59], [3.64, 4.05, 10.96], [3.64, 6.72, 10.95], [1.02, 4.05, 11.53], [1.02, 6.72, 11.53], [2.39, 1.8, 11.88], [4.86, 5.39, 12.36], [2.61, 0.0, 12.47], [2.61, 3.59, 12.47], [0.36, 1.8, 12.57], [2.84, 5.39, 13.05], [4.21, 3.16, 13.41], [4.21, 0.43, 13.41], [1.59, 3.16, 13.99], [1.59, 0.43, 13.99], [0.22, 5.39, 14.34], [2.98, 1.8, 14.83], [0.0, 0.0, 14.93], [0.0, 3.59, 14.93], [2.25, 5.39, 15.03], [5.0, 1.8, 15.51], [3.63, 4.03, 15.87], [3.63, 6.75, 15.87], [1.02, 4.03, 16.45], [1.02, 6.75, 16.45], [2.39, 1.8, 16.81], [4.86, 5.39, 17.29], [2.61, 0.0, 17.39], [2.61, 3.59, 17.39], [0.36, 1.8, 17.5], [2.84, 5.39, 17.98], [4.21, 3.16, 18.33], [4.21, 0.43, 18.33], [1.59, 3.16, 18.91], [1.59, 0.43, 18.91], [0.22, 5.39, 19.27], [2.98, 1.8, 19.75], [0.0, 0.0, 19.85], [0.0, 3.59, 19.85], [2.25, 5.39, 19.96], [5.0, 1.8, 20.44], [3.62, 4.04, 20.78], [3.62, 6.73, 20.78], [1.03, 4.04, 21.38], [1.03, 6.73, 21.38], [2.37, 1.8, 21.74], [4.85, 5.39, 22.21], [2.61, 0.01, 22.32], [2.61, 3.58, 22.32], [0.36, 1.8, 22.42], [2.84, 5.39, 22.92], [4.25, 3.24, 23.13], [4.25, 0.36, 23.14], [1.6, 3.16, 23.89], [1.6, 0.43, 23.89], [0.29, 5.39, 24.38], [2.91, 1.79, 24.91], [5.15, 0.03, 24.7], [5.15, 3.56, 24.7], [2.36, 5.39, 24.89], [4.96, 1.79, 25.2], [3.54, 3.85, 25.56], [3.54, 6.92, 25.56], [4.81, 5.38, 39.37], [2.41, 5.38, 39.37], [3.61, 3.58, 38.19], [1.0, 3.58, 38.26], [2.28, 5.38, 36.82], [4.93, 5.38, 36.82], [1.0, 3.58, 35.51], [3.61, 3.58, 35.49], [4.91, 5.38, 34.16], [2.3, 5.38, 34.16], [3.61, 3.58, 32.81], [1.0, 3.58, 32.81], [2.3, 5.38, 31.43], [4.91, 5.38, 31.44], [1.0, 3.54, 30.11], [3.61, 3.55, 30.07], [4.95, 5.38, 28.83], [2.28, 5.38, 28.83], [3.62, 3.68, 27.47], [1.01, 3.66, 27.39], [4.81, 1.79, 39.37], [2.41, 1.79, 39.37], [3.61, 7.17, 38.19], [1.0, 7.17, 38.26], [2.28, 1.79, 36.82], [4.93, 1.79, 36.82], [1.0, 7.18, 35.51], [3.61, 7.17, 35.49], [4.91, 1.79, 34.16], [2.3, 1.79, 34.16], [3.61, 7.17, 32.81], [1.0, 7.17, 32.81], [2.3, 1.79, 31.46], [4.91, 1.79, 31.46], [1.0, 0.04, 30.11], [3.61, 0.03, 30.07], [4.95, 1.79, 28.69], [2.3, 1.79, 28.66], [3.62, 7.08, 27.47], [1.01, 7.1, 27.39]], "largest_force_eV_per_A": 0.061}, "run_times": ["structure search with the learned potential PET-MAD and D3 (120 atoms): 293 s on 16 vCPUs (Intel Xeon).", "r²SCAN+rVV10 potentials and edges of a bulk crystal in our DFT code (20 atoms): 5 s on 16 vCPUs (AMD EPYC).", "HSE06 band edges of a bulk crystal in our DFT code (20 atoms): 11 s on 16 vCPUs (AMD EPYC).", "r²SCAN+rVV10 relaxation of a slab in our DFT code, 5 runs (40 to 120 atoms): 46 to 451 s each on 16 vCPUs (Intel Xeon).", "r²SCAN+rVV10 single point of a slab in our DFT code, 5 runs (40 to 120 atoms): 68 to 479 s each on 16 vCPUs (Intel Xeon)."]}